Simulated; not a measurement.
{"series": "Local modes of F_O–Si_Ge(+1) across hosts", "what_changes": "the host", "about": "These values are gathered from the members' own records, and the series may have further members that aren't given here. A pair of members is compared in the methods that have both. The methods disagree on it if two put it in opposite orders, each by more than any stated margin, and it's otherwise too close to tell if one is within that margin. Signs are counted likewise. A percentage is null where the mean size is within the margin. Agreement between methods doesn't show that they're right.", "quantities": [{"quantity": "the harmonic wavenumber of the highest local vibrational mode of the defect's light atoms and their neighbours, in cm⁻¹", "methods_and_checks": ["Plane-wave PAW DFT in VASP, by finite displacements, in cells of 64 to 224 sites. Each method relaxes the defect itself, on one fixed lattice. A mode counts as local only outside the host's phonon bands, so a defect with none may still vibrate faster than one whose mode lies in a gap between them. Another method's value is for the mode that is highest in r²SCAN, though it may not be that method's own highest. It's r²SCAN's value times their ratio, which may be from a smaller cell or fewer k-points. A small v is a vacancy. For modes of heavier atoms, r²SCAN passed a check against 45 measured lines in semiconductors, with none in an oxide. It found no mode for one. Its harmonic values of the rest were 2.0% off on average and 9% at worst, and its changes between defects in one host were 8% off, with the right sign in 269 of the 270 that were over 3%. HSE06 was about 2% off, and PBEsol and RPBE 3 to 4% too low."], "members": [{"member": "quartz-type GeO₂", "note": "In r²SCAN it lies 6% above the host's phonon bands, but so near them that the longest longitudinal optical waves, which the cell lacks, may reach it. The light atom with the largest share is Si (24%), which is nearest to F at 1.59 Å and O at 1.62 Å.", "r²SCAN": 1041.0, "HSE06": 1063.0, "PBEsol": 1012.0, "RPBE": 992.0}, {"member": "rutile GeO₂", "note": "In r²SCAN it lies 4% above the host's phonon bands, but so near them that the longest longitudinal optical waves, which the cell lacks, may reach it. It's mostly a motion of the atoms about the light ones.", "r²SCAN": 901.0, "HSE06": 900.0, "PBEsol": 871.0, "RPBE": 884.0}], "agreement": {"margin": 10.0, "all methods": {"on_each_member's_sign": {"agree": 2, "disagree": 0}, "on_each_pair's_order": {"agree": 1, "disagree": 0}}, "HSE06 against r²SCAN": {"on_each_member's_sign": {"agree": 2, "disagree": 0}, "on_each_pair's_order": {"agree": 1, "disagree": 0}, "mean_difference": 10.5, "mean_absolute_difference_as_percent_of_the_mean_size": 1.2, "mean_absolute_difference_in_changes_between_members_as_percent_of_their_mean_size": 16.4}, "PBEsol against r²SCAN": {"on_each_member's_sign": {"agree": 2, "disagree": 0}, "on_each_pair's_order": {"agree": 1, "disagree": 0}, "mean_difference": -29.5, "mean_absolute_difference_as_percent_of_the_mean_size": 3.0, "mean_absolute_difference_in_changes_between_members_as_percent_of_their_mean_size": 0.7}, "RPBE against r²SCAN": {"on_each_member's_sign": {"agree": 2, "disagree": 0}, "on_each_pair's_order": {"agree": 1, "disagree": 0}, "mean_difference": -33.0, "mean_absolute_difference_as_percent_of_the_mean_size": 3.4, "mean_absolute_difference_in_changes_between_members_as_percent_of_their_mean_size": 22.9}}}]}